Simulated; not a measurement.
{"formula": "Ba3Pt2InO9", "space_group": "P6_3/mmc", "property": "magnetic ground state among collinear orders", "method": {"name": "r²SCAN", "program": "dft", "known_error": "On oxides and halides that come out as metals without a U in our tests, it told rightly whether a magnet has a net moment or is an antiferromagnet in 25 of 44, and gave moments to 32 of 38 that have no magnetic order. Its competing phases and elements may have used any of our builds. Put on one zero, their energies agreed within 0.13 meV per atom in nine of ten, but about one magnetic run in fifty ended in another state."}, "notes": ["The moments are spins alone, and a site's is that within a sphere whose radius is about 0.4 of its atom's shortest bond.", "A label such as O1 counts that element's sites, in the structure's order.", "The values with spin–orbit coupling rest on a further run, with no atom moved and the spins started along c. All the others leave it out.", "Without a U, r²SCAN can turn an insulating oxide or halide with moments into a metal.", "r²SCAN can give a metal moments that are too large, or that the real one lacks, and can choose the wrong order."], "caution": "Some of these results are doubtful; see the notes after them.", "structure": {"cell": {"a": 5.834, "c": 14.732}, "sites": [["Ba", "2b", 0, 0, 0.25], ["Ba", "4f", "1/3", "2/3", 0.0855], ["Pt", "4f", "1/3", "2/3", 0.6577], ["In", "2a", 0, 0, 0], ["O", "6h", 0.5176, 0.0352, 0.25], ["O", "12k", 0.1707, 0.3414, 0.5828]], "relaxed_in": "r²SCAN", "starting_structure": "a guess, made by putting other elements into another crystal's structure, and relaxing or resizing it with learned potentials"}, "values": {"magnetic_order": "ferromagnetic", "kind_of_order_is_decided_in_this_method": false, "net_moment_μB_per_formula_unit": 0.85, "magnetisation_T": 0.045, "site_moments_μB": {"Pt": 0.14, "O1": 0.04, "O2": 0.06}, "spin_polarisation_at_fermi_level_percent": -54, "with_spin_orbit": {"net_spin_moment_μB_per_formula_unit": 0.15}, "without_it_on_the_same_k_points": {"net_spin_moment_μB_per_formula_unit": 0.88}, "list_of_orders": [{"order": "parallel spins", "energy_meV_per_magnetic_atom": 0}, {"order": "no moments", "energy_meV_per_magnetic_atom": 4.8}]}, "ground_state": {"method": "r²SCAN", "program": "dft", "energy_above_hull_meV_per_atom": 2}, "notes_on_the_results": {"notes": ["By their coarse meshes of k-points, the list's energies can be several meV off.", "The polarisation is averaged over about 0.1 eV, and is negative since it favours the minority spin.", "The magnetic order is undecided, since the lowest states are too close to rank with confidence. One of them has no moments, and the values are for another.", "No state is clearly lower than this one, of those found from seven collinear starts. The list's distances and energies, per Pt, are from rougher runs with fewer k-points, on the structure relaxed from parallel spins. With the full k-points, and relaxed only where that promised a gain, the best other state lies 0.4 meV per Pt higher. One rougher run, whose opposed spins are slight within the atomic spheres, ended 2.1 meV per Pt above parallel spins, and isn't counted among the other states.", "The ground state's Fermi level lies about 0.3 eV below a gap of about 1.5 eV, with 2 holes between them for every 30 atoms. The majority spin has a gap of 1.75 eV, with the Fermi level within 0.05 eV of its lower edge."]}}